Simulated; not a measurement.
{"property": "binding of a point defect to a dislocation", "host": "Mo", "host_structure": "bcc", "dislocation": "1/2⟨111⟩ screw dislocation", "burgers_vector": "1/2⟨111⟩, 2.71 Å long", "line": "⟨111⟩", "defect": "Sb in place of Mo", "series": ["Substitutes for Mo, and its vacancy, at the 1/2⟨111⟩ screw dislocation in Mo, by defect", "Sb in place of Mo at the dislocations of Mo, by dislocation", "Substitutional Sb at the 1/2⟨111⟩ screw dislocation in bcc elements, by host"], "definition": "The defect's energy in the perfect crystal less that at its best place found at the core, each over the same cell without it, so that a positive value means attraction. The defect is defined by the atoms added and removed, and may take any shape.", "cell": "A periodic cell of 693 atoms, 8.1 Å long along the line, has two straight dislocations of opposite sign. Each lies 24 Å from the nearest other, and the cell was strained to cancel its mean normal stresses across the line, which leaves shear stresses of up to 0.2 GPa. One dislocation takes the defect.", "method": "Plane-wave PAW DFT in our DFT code, at 0 K, with no vibrations or spin–orbit coupling. Every run has a cutoff of 330 eV (the middle of its fade, and below the program's default for many elements) and Gaussian smearing of 0.25 eV. PBEsol relaxed the structures, at its own lattice. The values in r²SCAN and RPBE are single points on those, scaled to each one's own volume. Each supercell's energy follows our DFT code's search for lower electronic states, magnetic ones included. The reference is a perfect supercell of 216 atoms with the same length along the line. Forces are under 0.02 eV/Å, with the atoms over 11 Å across the line from the defect held, on a 1×1×2 k-mesh that is shifted by a quarter step. Half-shifted meshes of 2×2×6 and 3×3×8 in the two cells, run from the same moments with no new search, change PBEsol's binding by +0.14 eV, which is added to each method's value. They also decide between places within 0.08 eV.", "search": "At the core the learned potential PET-MAD made 23 relaxations, from unlike sites and from random leaps. DFT relaxed 5 structures: the lowest of those and some sites picked for their strain or bonding. The perfect crystal was searched likewise, with 1 in DFT.", "known_errors": "This kind of calculation narrowly missed its check against measurements. r²SCAN gave 9 of 13 bindings within a factor of 1.5 (median error 18%), while H in Al, N in Fe, O in Ta and Ag in Al were 36 to 70% too weak. Differences between like cases had 13 of 16 signs right, but a median error of 53%, where 50% was allowed. That covers only the hosts Al, Fe, Ni, Cu, Ag, Ta and W. In a test with embedded-atom potentials, this cell bound a vacancy 0% more strongly in W and 6% more strongly in Fe than a cell over twice as wide. In 5 DFT repeats, a line at least half as long again changed the binding by 0.015 eV (3%) on average. In 11 random cases, a search twice as wide and from another seed changed none by over 0.03 eV (3%). On nine bindings in Al, Cu, Mo and W, eight of them in smaller cells, r²SCAN in VASP differed by 0.012 eV (2%) on average, and by at most 0.035 eV (9%). On 27 in Al, Nb and Ta it differed by 0.029 eV (4%) on average, and most for Fe, whose moments differed too: by 0.12 eV (14%) in Ta, and by 0.23 eV in Nb, where our DFT code found no binding. In 58 tests of r²SCAN, PBEsol and RPBE on small cells, these settings gave forces within 0.5% of those at 600 eV with the default cores.", "binding_energy_eV": {"PBEsol": 0.67, "r²SCAN": 0.68, "RPBE": 0.67}, "agreement": "All find attraction. They span 0.01 eV, or 1% of their mean size.", "by_place": {"about": "PBEsol's binding at each unlike place that it relaxed, on the relaxations' mesh, plus the finer meshes' change of the best place's binding. So the other rows can be 0.1 eV off.", "columns": ["x from the core's middle (Å)", "y", "the clean site's volume (% over the crystal's)", "nearest atoms", "binding (eV)"], "rows": [[0.0, 1.6, 3.3, "12 Mo at 2.70–3.22 Å", 0.67], [-1.3, 3.7, 0.8, "13 Mo at 2.71–3.34 Å", 0.48], [0.0, -3.0, 1.6, "12 Mo at 2.72–3.20 Å", 0.36], [0.0, 10.4, -0.2, "14 Mo at 2.73–3.24 Å", 0.13], [-12.9, -11.8, 0.1, "14 Mo at 2.77–3.15 Å", 0.07, "between the dislocations"]]}, "structures_in_PBEsol": {"about": "Of the main states. Atoms are given in Å from the guest, with z along the line, and at the core y normal to {110}. The crystal's nearest neighbours are 2.71 Å apart. A Löwdin charge depends on its basis, and suits only a comparison of the two places.", "clean_core": {"atoms_unlike_the_crystal's_by_common_neighbour_analysis_in_2.71_ang_of_line": {"other": 3}}, "at_the_core": {"ang_from_the_core's_middle": 1.6, "clean_site's_Voronoi_volume_percent_over_the_crystal's": 3.3, "nearest_atoms": "12 Mo at 2.70–3.22 Å", "ang_off_its_site": 0.01, "host_atoms_that_moved_over_0.3_bonds": 0, "Lowdin_charge_e": 0.01, "moment_added_to_the_cell_muB": 0.0, "atoms": ["Sb 0.00 0.00 0.00", "Mo -2.67 -0.01 -0.39", "Mo 2.68 -0.02 0.39", "Mo 1.33 -2.27 0.92", "Mo -1.33 -2.27 -0.92", "Mo -0.06 0.00 2.79", "Mo 0.06 0.00 -2.80", "Mo -1.33 2.22 1.10", "Mo 1.33 2.22 -1.09", "Mo -1.28 2.21 -1.64", "Mo 1.28 2.21 1.64", "Mo -1.34 -2.29 1.82", "Mo 1.34 -2.29 -1.83", "Mo -2.65 -0.04 2.34", "Mo 2.65 -0.04 -2.34", "Mo -2.60 -0.03 -3.11", "Mo 2.61 -0.03 3.11"]}, "in_the_perfect_crystal": {"nearest_atoms": "14 Mo at 2.76–3.13 Å", "ang_off_its_site": 0.0, "host_atoms_that_moved_over_0.3_bonds": 0, "Lowdin_charge_e": 0.04, "moment_added_to_the_cell_muB": 0.0, "atoms": ["Sb 0.00 0.00 0.00", "Mo 0.00 0.00 -2.76", "Mo 0.00 0.00 2.77", "Mo -2.62 0.00 -0.93", "Mo 2.62 0.00 0.93", "Mo -1.31 -2.27 0.93", "Mo 1.31 2.27 -0.93", "Mo 1.31 -2.27 -0.93", "Mo -1.31 2.27 0.93", "Mo -1.28 -2.21 -1.81", "Mo -1.28 2.21 -1.81", "Mo 1.28 -2.21 1.81", "Mo 1.28 2.21 1.81", "Mo 2.56 0.00 -1.81", "Mo -2.56 0.00 1.81"]}}, "run_times": ["PBEsol relaxation of the host alone in the dipole's cell, with a search for lower electronic states, in our DFT code (693 atoms): 229 s on one H100.", "a search of a defect's sites and shapes, with the learned potential PET-MAD, 2 runs (216 to 693 atoms): 49 to 130 s each on 16 vCPUs (AMD EPYC, Intel Xeon).", "PBEsol relaxation of the defect in the dipole's cell, with a search for lower electronic states, in our DFT code, 5 runs (693 atoms): 210 to 231 s each on one H200.", "PBEsol single point of the host alone in the dipole's cell, on a finer mesh, in our DFT code (693 atoms): 78 s on one H200.", "PBEsol single point of the defect in the dipole's cell, on a finer mesh, in our DFT code (693 atoms): 86 s on one H200.", "r²SCAN single point of the defect in the dipole's cell, with a search for lower electronic states, in our DFT code (693 atoms): 341 s on one H200.", "r²SCAN single point of the host alone in the dipole's cell, with a search for lower electronic states, in our DFT code (693 atoms): 332 s on one H200.", "RPBE single point of the defect in the dipole's cell, with a search for lower electronic states, in our DFT code (693 atoms): 181 s on one H200.", "RPBE single point of the host alone in the dipole's cell, with a search for lower electronic states, in our DFT code (693 atoms): 180 s on one H200.", "PBEsol relaxation of the host alone in the perfect supercell, with a search for lower electronic states, in our DFT code (216 atoms): 694 s on 16 vCPUs (AMD EPYC).", "PBEsol relaxation of the defect in the perfect supercell, with a search for lower electronic states, in our DFT code (216 atoms): 694 s on 16 vCPUs (AMD EPYC).", "PBEsol single point of the host alone in the perfect supercell, on a finer mesh, in our DFT code (216 atoms): 24 s on one H100.", "PBEsol single point of the defect in the perfect supercell, on a finer mesh, in our DFT code (216 atoms): 27 s on one H200.", "r²SCAN single point of the defect in the perfect supercell, with a search for lower electronic states, in our DFT code (216 atoms): 1,301 s on 16 vCPUs (AMD EPYC).", "r²SCAN single point of the host alone in the perfect supercell, with a search for lower electronic states, in our DFT code (216 atoms): 1,395 s on 16 vCPUs (AMD EPYC).", "RPBE single point of the defect in the perfect supercell, with a search for lower electronic states, in our DFT code (216 atoms): 837 s on 16 vCPUs (AMD EPYC).", "RPBE single point of the host alone in the perfect supercell, with a search for lower electronic states, in our DFT code (216 atoms): 748 s on 16 vCPUs (AMD EPYC)."]}